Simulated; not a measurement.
{"formula": "Y5Mn2C7", "space_group": "Cmmm", "property": "plasma frequency and Fermi velocity", "method": {"name": "r²SCAN", "program": "The DFT code and BoltzTraP2 26.3.1", "known_error": "In our tests on 28 metals, its plasma frequencies missed the measured ones by 13% in the median and were mostly too high, most of all in the magnets Fe and FeSn, at 1.7 and 2.6 times the measured."}, "notes": ["BoltzTraP2 interpolated the bands from 472 irreducible k-points. The sums over the Fermi surface are at 300 K, without spin–orbit coupling. The plasma frequency is Drude's, unscreened. All electrons are taken to have one mean free path λ, which isn't calculated. Correlations that make electrons heavier are left out.", "These are the figures of the magnetic order that is given, and can change much with that order.", "The remaining notes are on the crystal's structure and ground state.", "r²SCAN can give a metal moments that are too large, or that the real one lacks, and can choose the wrong order."], "values": {"plasma_frequency_eV": 1.48, "rms_fermi_velocity_1e5_m_per_s": 2.88, "resistivity_times_mean_free_path_1e-16_ohm_m2": 71.8, "lowest_plasma_frequency_eV": 0.79, "highest_plasma_frequency_eV": 2.27, "resistivity_times_mean_free_path_along_best_axis_1e-16_ohm_m2": 33.0, "resistivity_times_mean_free_path_along_worst_axis_1e-16_ohm_m2": 177}, "structure": {"cell": {"a": 7.86, "b": 14.459, "c": 3.496}, "sites": [["Y", "2a", 0, 0, 0], ["Y", "8q", 0.2073, 0.3669, 0.5], ["Mn", "4i", 0, 0.2104, 0], ["C", "2b", 0.5, 0, 0], ["C", "4e", 0.25, 0.25, 0], ["C", "4g", 0.3294, 0, 0], ["C", "4j", 0, 0.1256, 0.5]], "relaxed_in": "r²SCAN", "starting_structure": "a guess, made by putting other elements into a structure that a learned potential had relaxed, and scaling its cell"}, "ground_state": {"method": "r²SCAN", "program": "dft", "energy_above_hull_meV_per_atom": 61, "magnetic_order": "antiferromagnetic"}, "notes_on_the_results": {"notes": ["The plasma frequency is 2.27 eV along c, 0.88 along b and 0.79 along a, with a root mean square of 1.48. On their own k-mesh, these sums have 0.14 states per eV and atom at the Fermi level.", "The resistivity times λ is 33.0 × 10⁻¹⁶ Ω m² along c, 171 along b and 177 along a, with a harmonic mean of 71.8."]}, "run_times": {"this_property": ["r²SCAN single point with band energies, 5 runs (14 atoms, 448 k-points, spin-polarised): from 33 s (bands at 78 k-points) to 67 s (bands at 320 k-points) on 16 vCPUs (AMD EPYC), summing to 4.3 min.", "BoltzTraP2, band interpolation and Boltzmann transport, 3 runs (14 atoms, 10 bands): from 4 s (78 irreducible k-points) to 5 s (472 irreducible k-points) on 4 vCPUs (AMD EPYC), summing to 13 s.", "Together these used 69 vCPU-minutes."]}}